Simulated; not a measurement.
{"formula": "Hf2Mn5B4", "space_group": "Fmmm", "property": "orbital make-up of the electronic states", "method": {"name": "r²SCAN, with Löwdin's projections of the states", "program": "our DFT code", "known_error": "In our tests on 61 crystals, our DFT code and VASP agreed within 0.05 eV on a centre and 1 point on a share nine times in ten, but another choice of orbitals often changes a share by 10 to 60% of itself, and typically moves a centre by 0.1 eV, or by 0.3 for an early metal's d and 0.7 for a metal's p."}, "notes": ["Our DFT code projects the states on free atoms' orbitals, made orthogonal by Löwdin's method, and our own script averages over energy, so counts and shares are approximate.", "A shell's centre is the mean energy of the middle 80% of its filled states, over all its element's atoms, and its marks are the means around their 10% and 90% points. Its count includes its share of the bonds, so a formally empty shell has one too.", "Energies are from the Fermi level, and states are counted down to −12 eV, or −17 for Hf 5d and B 2p. A shell may have gaps between its marks, so its centre is a mean and needn't be a level. Weight in a distant band can pull a mark far out, and the centre too.", "Densities of states are of both spins, and are converged to about 5%, except beside narrow peaks and in dips. Those at the Fermi level are averaged over about 0.1 eV, so beside a steep edge they take in its tail.", "The rest of the states lies in shells that aren't named, such as most elements' outer s, or in no orbital, as between the atoms. Most metals' empty p shells aren't projected on, so their neighbours' counts and shares take in part of that weight.", "These states are calculated without spin–orbit coupling, which would split Hf 5d.", "The remaining notes are on the crystal's structure and ground state.", "r²SCAN can give a metal moments that are too large, or that the real one lacks, and can choose the wrong order."], "caution": "The crystal's structure or ground state is in some doubt; see the notes after the results.", "structure": {"cell": {"a": 4.797, "b": 9.144, "c": 11.309}, "sites": [["Hf", "8i", 0, 0, 0.3582], ["Mn", "4a", 0, 0, 0], ["Mn", "8e", 0.25, 0.25, 0], ["Mn", "8f", 0.25, 0.25, 0.25], ["B", "16m", 0, 0.1162, 0.1461]], "relaxed_in": "r²SCAN", "starting_structure": "a guess, made by putting other elements into a known structure and scaling its cell"}, "values": {"filled_shells": {"Hf 5d": {"electrons_per_atom": 3.0, "centre_eV": -2.85, "lower_mark_eV": -7.3, "upper_mark_eV": -0.6}, "Mn 3d": {"electrons_per_atom": 5.8, "centre_eV": -2.62, "lower_mark_eV": -4.9, "upper_mark_eV": -0.7}, "B 2p": {"electrons_per_atom": 2.7, "centre_eV": -3.75, "lower_mark_eV": -6.7, "upper_mark_eV": -1.4}}, "states_at_the_fermi_level_per_eV_per_atom": 0.46, "mean_states_per_eV_per_atom_in_ranges_from_the_fermi_level": {"−1.5 to 0 eV": 0.68, "−0.3 to 0 eV": 0.4, "0 to 0.3 eV": 0.43, "0 to 1.5 eV": 0.63}, "shares_at_the_fermi_level_percent": {"Mn 3d": 58, "Hf 5d": 24, "B 2p": 10, "the rest": 8}, "states_at_the_fermi_level_per_eV_per_atom_of_its_element": {"Hf 5d": 0.6, "Mn 3d": 0.58, "B 2p": 0.12}}, "ground_state": {"method": "r²SCAN", "program": "our DFT code", "energy_above_hull_meV_per_atom": 227, "magnetic_order": "antiferromagnetic"}, "notes_on_the_results": {"notes": ["Within 1.5 eV of the Fermi level the density of states, per eV and atom and averaged over about 0.1 eV, is highest (1.07) at −1.45 eV. Within 1.5 eV of the Fermi level it is lowest (0.36) at +0.25 eV.", "The remaining notes are on the crystal's structure and ground state.", "The crystal's relaxation moved far from the starting structure."]}, "run_times": {"this_property": ["Our DFT code, r²SCAN single point with density of states (22 atoms, 324 k-points, 1,536-point k-mesh for the density of states, spin-polarised): 1.9 min on 16 vCPUs (AMD EPYC)."]}}